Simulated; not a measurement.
{"reaction": "Ru(CO)3 + PH3 → RuH(PH2)(CO)3", "what": "Oxidative addition in the gas: the metal inserts into the P–H bond of PH3.", "about": "One reaction of two uncharged molecules in the gas. The first is a precursor for atomic layer or chemical vapour deposition, a fragment of one or the product of its earlier exchanges, and the other a co-reactant, etchant, by-product or radical that it may meet. Such reactions run where doses overlap, and are only analogues of those on a surface. The reaction was listed by rule, so the same pair may react faster in another way, and its molecules may never have been made. Each is taken as a monomer, though some, such as BH3 and many of Al's, dimerise. Formulas show which atoms are joined, and no multiple bonds.", "method": {"program": "PySCF 2.15.1, in Gaussian basis sets with density fitting. Elements beyond Kr have scalar-relativistic core potentials, and lighter ones no relativity.", "search": "The learned potential OrbMol-v2 searched each molecule's shapes, conformers and spins. It sought the path from random guesses with the bonds half made, and by drawing the free molecules together, and followed each saddle down on both sides. Isomers of one complex are taken to interconvert freely.", "structures": "The lowest few forms of each molecule and the lowest path's saddles were relaxed in ωB97X-D3(BJ), in def2-TZVP with def2-SVP on C and H. So were that path's intermediates, and the reactants' complex and the deepest one where the potential binds them by over 34 kJ/mol, in one whole spin. That functional also gave the harmonic vibrations (by finite differences), the dipoles, the Mayer bond orders and the Hirshfeld charges, whose free atoms are spherical, spin-restricted Hartree–Fock ones.", "energies": "Single points on those structures in def2-TZVPD, with no counterpoise correction. ωB97M-V is the main method, and each molecule has the spin that is lowest in it. Open shells are unrestricted, and so is a singlet saddle, pair's complex or molecule with a partly filled d shell, where ωB97X-D3(BJ) finds that lower. Those states were tested for stability only in that functional, from which the others start. The d⁰ molecules of Cr, Ru and Os were tested too, unless a doubt says otherwise, but are taken as open shells only where all four functionals prefer that by 8 kJ/mol or more, since exact exchange favours it. Other singlet molecules are restricted and untested. r²SCAN has no exact exchange, and usually puts barriers too low. Spin–orbit coupling is left out, but for the levels of free O, OH and halogen atoms, which are from separate first-order PBE0 runs in our DFT code.", "CCSD(T)": "On restricted Hartree–Fock orbitals with a frozen core, in def2-TZVPP, plus MP2's change on going to def2-QZVPP. It isn't extrapolated to a complete basis. Transition metals' outer s and p shells, and the d shells of Ga to Br and In to I, are correlated in these valence bases with no counterpoise correction, which overbinds their saddles and complexes (by up to 26 kJ/mol, or 39%, in a few tests in MP2).", "thermal_terms": "Ideal gases at 1 bar, of rigid rotors with unscaled harmonic vibrations, each in one conformer. The entropy of modes under about 100 cm⁻¹ is damped by Grimme's formula. All the methods share these terms.", "rates": "Transition-state theory from the free reactants over each saddle, with Eckart's tunnelling. That is in series with their meeting, as hard spheres 5 Å across, and with the products' parting, by detailed balance with such a meeting (or for a single product, with its falling apart at kT/h). They're forward rates, in the limit of high pressure, with any complex in a steady state. An error of 10 kJ/mol changes one eightfold at 300 °C. The shared entropies' error can be tenfold too, and isn't in the spread."}, "known_errors": ["Against measurements on small molecules, ωB97M-V missed three of our five marks. Its reaction enthalpies are off by 7 kJ/mol on average (8%) in 27 cases with no transition metal, which passed, and by 20 (24%) in 14 with one, which missed. Its 16 rates of abstraction are off threefold on average, which passed. Its 12 other rates are off twentyfold, and their changes between like cases by 106%, which missed. The worst are its only two of transition metals: Ti(NMe2)4 with NH3 is ten million times too slow, for no known reason, and Fe(CO)4 with H2, which changes spin, 20,000 times too fast. Its 20 activation energies are off by 7 kJ/mol (42%), which missed. In that order CCSD(T), which lacks that Ti case, is off by 6%, 16%, elevenfold, eightfold and 21%. Four more cases have no calculated rate. Nearly all the rates are of silanes and germanes, and none is of Mo, W, Ru, Rh or Ir, nor of an exchange between centres, a silylation, an addition to an oxo or a transfer of O.", "In 47 random cases with a rate, most of them small, a separate search from other random starts gave one over ten times higher in 1 (2%), by 300,000 times, and over ten times lower in 2.", "DFT refines only the potential's lowest saddle for a stage, unless that fails. "], "molecules": {"Ru(CO)3": {"spin": "singlet", "other_spins_over_it_kJ_mol": {"triplet": {"ωB97M-V": 24.8, "PW6B95-D3(BJ)": 34.9, "PBE0-D3(BJ)": 30.8, "r²SCAN-D4": 33.9}}, "charges_e": ["Ru +0.20"], "dipole_D": 2.7, "symmetry_number": 1}, "PH3": {"spin": "singlet", "reacting_bonds": ["P–H 1.42 Å, order 0.98"], "charges_e": ["P +0.02"], "dipole_D": 0.72, "symmetry_number": 3}, "RuH(PH2)(CO)3": {"spin": "singlet", "reacting_bonds": ["Ru–P 2.31 Å, order 1.02", "Ru–H 1.55 Å, order 0.88"], "charges_e": ["Ru +0.20"], "dipole_D": 0.57, "symmetry_number": 1}}, "the_parted_bond_in_the_product": "P–H 3.12 Å, order 0.03", "reaction_enthalpy_at_298_K_kJ_mol": {"ωB97M-V": -168.4, "PW6B95-D3(BJ)": -156.4, "PBE0-D3(BJ)": -168.9, "r²SCAN-D4": -174.0, "CCSD(T)": -166.6, "range": "17.6 kJ/mol, 11% of their mean size", "signs": "agree"}, "of_which_zero_point_kJ_mol": 8.3, "reaction_entropy_at_298_K_J_mol_K": -158.1, "ωB97M-V_reaction_free_energy_at_1_bar_kJ_mol": {"100 °C": -109.1, "200 °C": -93.1, "300 °C": -77.2, "400 °C": -61.6}, "paths": [{"whole_spin": "singlet", "tries": 64, "path": "The lowest found. A lower one may exist.", "stages": [{"no_barrier": "On the potential the free reactants can fall together into the product with no barrier. ωB97X-D3(BJ) single points at 23 places on that approach, from +10 to -198 kJ/mol over those molecules in their lowest spins, show none over 4 kJ/mol, though one between two of them wouldn't show, and that functional and basis tend to bind more than ωB97M-V does."}], "lowest_complexes_found": [{"what": "the reactants' complex", "enthalpy_over_the_free_reactants_at_298_K_kJ_mol": {"ωB97M-V": -150.2, "PW6B95-D3(BJ)": -150.8, "PBE0-D3(BJ)": -163.2, "r²SCAN-D4": -162.5, "range": "13.0 kJ/mol, 8% of their mean size", "signs": "agree"}, "entropy_at_298_K_J_mol_K": -152.9, "parting": ["P–H 1.41 Å, order 0.94"], "forming": ["Ru–P 2.33 Å, order 0.71", "Ru–H 3.18 Å, order 0.00"], "charge_on_the_first_reactants_atoms_e": -0.19}]}], "rates": {"no_saddle": "The methods enter only by the reaction's free energy, so their agreement says nothing of the rate's error.", "°C": [100, 200, 300, 400], "log10_rate_constant_cm3_per_molecule_and_s": {"hard spheres": [-9.4, -9.3, -9.3, -9.3]}, "ωB97M-V_log10_chance_per_collision": [0.0, 0.0, 0.0, 0.0], "ωB97M-V_limited_at_300_°C_by": "the reactants' meeting, so this is only a ceiling, and the need to line up can make the real rate far lower"}, "doubts": ["A single product has to lose its energy in collisions, so at a reactor's low pressure the rate can be far lower, or the product may fall apart in another way."], "run_times": ["search over shapes, conformers and spins, with the learned potential OrbMol-v2, 3 runs (4 to 11 atoms): 14 to 53 s each on 4 vCPUs (AMD EPYC, Intel Xeon).", "ωB97X-D3(BJ) relaxations and vibrations, and single points in four functionals, in PySCF (7 atoms): 2,495 s on 16 vCPUs (Intel Xeon).", "ωB97X-D3(BJ) relaxations and vibrations, and single points in four functionals, in PySCF (4 atoms): 21 s on 4 vCPUs (AMD EPYC).", "ωB97X-D3(BJ) relaxations and vibrations, and single points in four functionals, in PySCF (11 atoms): 978 s on 8 vCPUs (AMD EPYC).", "search for a reaction's path, with the learned potential OrbMol-v2 (11 atoms): 201 s on 16 vCPUs (AMD EPYC).", "ωB97X-D3(BJ) single points along a path, in PySCF (11 atoms): 820 s on 8 vCPUs (AMD EPYC).", "ωB97X-D3(BJ) relaxation of a complex, its vibrations, and single points in four functionals, in PySCF (11 atoms): 969 s on 8 vCPUs (AMD EPYC).", "CCSD(T) in a triple-zeta basis, and MP2 in that and a quadruple-zeta one, in PySCF (7 atoms): 1,041 s on 8 vCPUs (AMD EPYC).", "CCSD(T) in a triple-zeta basis, and MP2 in that and a quadruple-zeta one, in PySCF (4 atoms): 7 s on 4 vCPUs (AMD EPYC).", "CCSD(T) in a triple-zeta basis, and MP2 in that and a quadruple-zeta one, in PySCF (11 atoms): 2,697 s on 16 vCPUs (AMD EPYC)."]}